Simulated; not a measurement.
{"formula": "RbSr2IO6", "space_group": "P2_1/c", "property": "orbital make-up of the electronic states", "method": {"name": "r²SCAN, with Löwdin's projections of the states", "program": "our DFT code", "known_error": "In our tests on 61 crystals, our DFT code and VASP agreed within 0.05 eV on a centre and 1 point on a share nine times in ten, but another choice of orbitals often changes a share by 10 to 60% of itself, and typically moves a centre by 0.1 eV, or by 0.3 for an early metal's d and 0.7 for a metal's p."}, "notes": ["Our DFT code projects the states on free atoms' orbitals, made orthogonal by Löwdin's method, and our own script averages over energy, so counts and shares are approximate.", "A shell's centre is the mean energy of the middle 80% of its filled states, over all its element's atoms, and its marks are the means around their 10% and 90% points. Its count includes its share of the bonds, so a formally empty shell has one too.", "What a shell has below the lowest energy that is counted, as in the 2s bands of N, O and F, is left out, so its count can be short.", "Energies are from the valence-band top, and states are counted down to −12 eV, or −17 for Rb 4p. A shell may have gaps between its marks, so its centre is a mean and needn't be a level. Weight in a distant band can pull a mark far out, and the centre too.", "The shares of the highest filled and the lowest empty state are means over any states that are degenerate with them. Those within 0.3 eV can differ, since a flatter band nearby can outweigh that state.", "The empty d shell of Sr is projected on for the shares, and not for the counts.", "The d shell of Sr is wide enough to take in part of the neighbours' states, so its weight in the filled states can be too high.", "These states are calculated without spin–orbit coupling, which would split I 5p and Rb 4p.", "The remaining notes are on the crystal's structure and ground state.", "The gap in r²SCAN is typically 20 to 30% too narrow, by our tests."], "caution": "Some of these results are doubtful; see the notes after them.", "structure": {"cell": {"a": 5.897, "b": 6.406, "c": 10.314, "beta": 123.47}, "sites": [["Rb", "2a", 0, 0, 0], ["Sr", "4e", 0.218, 0.0302, 0.729], ["I", "2d", 0.5, 0, 0.5], ["O", "4e", 0.211, 0.1529, 0.4805], ["O", "4e", 0.2487, 0.7164, 0.8812], ["O", "4e", 0.4385, 0.1223, 0.3163]], "relaxed_in": "r²SCAN", "starting_structure": "a guess, made by putting other elements into another crystal's structure, and relaxing or resizing it with learned potentials"}, "values": {"filled_shells": {"Rb 4p": {"electrons_per_atom": 5.9, "centre_eV": -9.25, "lower_mark_eV": -9.5, "upper_mark_eV": -8.7}, "I 5p": {"electrons_per_atom": 1.4, "centre_eV": -5.5, "lower_mark_eV": -5.7, "upper_mark_eV": -5.3}, "O 2p": {"electrons_per_atom": 5.1, "centre_eV": -1.83, "lower_mark_eV": -4.9, "upper_mark_eV": -0.3}}, "shares_within_0.3_eV_of_the_valence_band_top_percent": {"O 2p": 96, "Sr 4d": 2, "the rest": 2}, "shares_within_0.3_eV_of_the_conduction_band_bottom_percent": {"O 2p": 41, "Sr 4d": 2, "the rest": 56}, "shares_of_the_highest_filled_state_percent": {"O 2p": 97, "Sr 4d": 1, "the rest": 1}, "shares_of_the_lowest_empty_state_percent": {"O 2p": 36, "Sr 4d": 1, "the rest": 63}}, "ground_state": {"method": "r²SCAN", "program": "our DFT code", "energy_above_hull_meV_per_atom": 0, "magnetic_order": "none"}, "notes_on_the_results": {"notes": ["The highest energy at which Rb 4p holds most of the states is −8.75 eV, and the next band begins 3.00 eV above that.", "The rest of the states lies in shells that aren't named, such as most elements' outer s, or in no orbital, as between the atoms. At the conduction-band bottom it is so large that the named shells are a poor description. Most metals' empty p shells aren't projected on, so their neighbours' counts and shares take in part of that weight."]}, "run_times": {"this_property": ["Our DFT code, r²SCAN single point with density of states, 2 runs (20 atoms, 60 k-points, 630-point k-mesh for the density of states): 76 to 87 s each on 16 vCPUs (Intel Xeon).", "Of these, the runs added for the analysis of the shells (methods run: r²SCAN) used 23 vCPU-minutes.", "Of these, the runs added for the analysis of the band edges (methods run: r²SCAN) used 20 vCPU-minutes.", "A calculation may also rest on runs that weren't added for it."]}}